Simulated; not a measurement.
{"material": "Fm-3m Pt(110) on F-43m GaN(110)", "family": "metals on semiconductors and insulators", "design": {"substrate": "GaN F-43m", "film": "Pt", "fit": 1}, "method": "One abrupt interface between two stoichiometric slabs in vacuum, at 0 K, with the film strained to the substrate. Indices are on the axes of each space group's standard setting. Each crystal was relaxed beforehand in r²SCAN+rVV10 in VASP. The learned potential PET-MAD ranked its faces and endings, and with D3 chose the arrangement, and but for magnetic metals and some other magnets set the film's thinning and inner displacements and each slab's far face, which DFT holds as they are. r²SCAN+rVV10 in our DFT code (PAW, 480 eV, dipole correction) relaxed up to 6 Å on each side of the interface, and the same atoms of each slab alone, for up to three pairs of endings. The values are those of the pair with the highest work of separation less the cost of its two cuts, which is the potential's less what the bare slabs gain in DFT. Band edges are those of the unstrained bulk crystals in HSE06, plus any spin–orbit shift from r²SCAN in VASP, lined up by the atoms' potentials in each slab's middle, and followed to the interface along any field there.", "check_against_measurements": {"summary": "The barriers were compared with published measurements on 249 pairs, whatever face was measured and with a pair's two barriers related by its measured gap, and were 0.45 eV off for electrons and 0.53 for holes (root mean square), with the largest misses on wide gaps. Their differences between two substrates under one metal beat predicting none, though for electrons only narrowly without the gaps of over 5 eV, but those between two metals on one substrate didn't: they were 0.44 eV off against 0.38, though 70% of those measured at 0.2 eV or more had the right sign. The works were compared with those of 62 pairs, mostly from liquid drops on ceramics or glass and then raised by 28% (the median by which the solid metals' calculated surface energies exceed their liquids' measured surface tensions), and were 0.76 J/m² too high on average, most of all on nitrides, SiC and diamond, and their differences were worse than predicting none (1.04 against 0.54 J/m²). The dipole is unchecked. Where two metals' barriers were calculated to differ by 0.65 eV or more, the measured difference was typically a third of that, so a ranking of metals is the calculation's, and may not hold in real contacts. The 25 electron barriers that were calculated at 0.6 eV or less, with 1.5 eV or more for holes, were 0.5 eV too low on average. About a fifth of the library was added after this comparison: most of its magnets, ordered alloys and semimetals, every crystal of over 24 atoms, and those with Pr, Nd or a noble gas. Eleven electron barriers with those metals, seven of them Cr's, were then 0.77 eV off, or 0.43 without Cr on BN, which was 2.2 eV too low. Three more were stopped unfinished.", "properties": {"electron barrier": {"bar": "missed, with an error in a change of substrate of 0.63 eV, against a bar of 0.40 and 1.31 for predicting no change", "least_change_taken_as_resolved": "0.65 eV"}, "hole barrier": {"bar": "missed, with an error in a change of substrate of 0.80 eV, against a bar of 0.40 and 1.71 for predicting no change", "least_change_taken_as_resolved": "0.8 eV"}}, "failed": {"a barrier's change between two metals on one substrate": "an error of 0.44 eV, against a bar of 0.40 and 0.38 for predicting no change", "work of separation": "an error in a change of 1.04 J/m², against a bar of 0.45 and 0.54 for predicting no change"}}, "known_limit": "Against measurements of liquid metals on crystals with a gap, this method's works of separation did worse than predicting no change. They are those of ideal, clean faces, and can be many times the measured ones, above all on diamond, SiC and nitrides. Our DFT code often warns that a k-mesh, which is shifted off Γ, lacks the crystal's symmetry. For 107 bulk crystals with that warning, the HSE06 gaps were within 0.1 eV of VASP's. Its effect on the slabs is untested.", "warnings": ["Nothing tests how far the two crystals would react in time, or whether this interface could be grown. Other faces, endings or oxygen contents can give very different values."], "substrate": {"formula": "GaN", "space_group": "F-43m", "lattice_lengths_A": [4.497, 4.497, 4.497], "face": "(110)", "cells_in_the_ending": 1, "outer_planes_before_relaxing": "GaN, GaN at 1.6 Å", "on_the_relaxed_bare_face": "each element's outermost atom lies at a depth of 0.0 Å for N and 0.2 Å for Ga", "hse06_gap_eV": 3.0, "r2scan_rvv10_gap_without_spin_orbit_coupling_eV": 2.14, "spin_orbit_coupling_included": true, "bare_ionisation_energy_eV": 6.66, "bare_electron_affinity_eV": 3.66}, "film": {"formula": "Pt", "space_group": "Fm-3m", "lattice_lengths_A": [3.935, 3.935, 3.935], "face": "(110)", "cells_in_the_ending": 1, "outer_planes_before_relaxing": "Pt, Pt at 1.4 Å, Pt at 2.8 Å", "note": "The lattice lengths are the unstrained crystal's, and the bare levels the strained film's.", "bare_work_function_eV": 5.47}, "fit": "4 cells of Pt(110) on 3 of GaN(110), with [1-10] along [1-1-2], in 42.9 Å² and 108 atoms; the film is strained by −1.1% and −1.1% in the plane and +1.9% along its normal", "values": {"electron_barrier_eV": 1.24, "hole_barrier_eV": 1.77, "work_of_separation_J_per_m2": 2.42, "shortest_distance_across_A": 2.1, "interface_dipole_eV": 0.57}, "standard_errors": {}, "definitions": {"electron_barrier_eV": "The substrate's conduction edge less the Fermi level.", "hole_barrier_eV": "The Fermi level less the substrate's valence edge.", "work_of_separation_J_per_m2": "The energy to part the interface into two relaxed slabs, with the film still strained.", "shortest_distance_across_A": "The shortest distance between an atom of the substrate and one of the film.", "interface_dipole_eV": "How far joining raises the film's levels against the substrate's, from where a common vacuum level puts them."}, "search": ["the learned potential PET-MAD, with D3's dispersion, relaxed 32 placings, and has a work of separation of 2.37 J/m² for this one", "GaN ends, before relaxing and in one cell of its face, in GaN, GaN at 1.6 Å"], "other_endings": [], "bonding": "shortest distance across 2.10 Å (Pt–N, the film's atom first); contacts within 1.17 times their covalent radii and 0.7 Å of both atoms' shortest: Pt–N 7.0 per nm² at 2.10–2.20 Å, Pt–Ga 9.3 per nm² at 2.41–2.55 Å", "structure": {"cell_A": [[3.18, 4.497, 0.0], [-6.359, 4.497, 0.0], [0.0, 0.0, 44.8]], "symbols": "Ga N Ga N Ga N Ga N Ga N Ga N Ga N Ga N Ga N Ga N Ga N Ga N Ga N Ga N Ga N Ga N Ga N Ga N Ga N Ga N Ga N Ga N Ga N Ga N Ga N Ga N Ga N Ga N Ga N Ga N Ga N Ga N Ga N Ga N Ga N Ga N Pt Pt Pt Pt Pt Pt Pt Pt Pt Pt Pt Pt Pt Pt Pt Pt Pt Pt Pt Pt Pt Pt Pt Pt Pt Pt Pt Pt Pt Pt Pt Pt Pt Pt Pt Pt", "substrate_atoms": 72, "positions_from_the_learned_potential_A": [[-1.59, 6.96, 7.36], [-3.18, 3.36, 7.13], [-3.18, 4.51, 8.69], [-1.59, 5.61, 8.73], [-1.59, 6.75, 10.34], [-3.18, 7.88, 10.31], [-3.18, 4.5, 11.91], [-1.59, 5.62, 11.91], [-1.59, 6.74, 13.5], [-3.18, 7.87, 13.5], [-0.0, 4.5, 15.09], [-1.59, 5.62, 15.09], [-1.59, 6.74, 16.68], [-3.18, 3.37, 16.68], [-3.18, 4.5, 18.27], [-1.59, 5.62, 18.27], [-1.59, 6.75, 19.84], [-3.18, 7.87, 19.84], [-3.17, 4.51, 21.4], [-1.58, 5.62, 21.42], [-1.59, 6.81, 22.96], [-3.19, 7.87, 22.97], [-3.1, 4.56, 24.4], [-1.62, 5.77, 24.56], [1.59, 2.47, 7.36], [-3.18, 7.86, 7.13], [0.0, 0.02, 8.69], [-4.77, 5.61, 8.73], [1.59, 2.26, 10.34], [0.0, 3.38, 10.31], [0.0, 0.0, 11.91], [-4.77, 5.62, 11.91], [1.59, 2.25, 13.5], [0.0, 3.37, 13.5], [-3.18, 4.5, 15.09], [-4.77, 5.62, 15.09], [1.59, 2.25, 16.68], [-3.18, 7.87, 16.68], [0.0, 0.0, 18.27], [-4.77, 5.62, 18.27], [-4.77, 6.75, 19.86], [-0.0, 3.36, 19.85], [-0.01, 0.01, 21.42], [-4.77, 5.63, 21.46], [1.59, 2.28, 23.06], [-0.05, 3.33, 23.02], [-3.12, 8.89, 24.64], [-4.76, 5.56, 24.56], [-1.59, 2.47, 7.36], [0.0, 3.36, 7.13], [0.0, 4.51, 8.69], [1.59, 5.61, 8.73], [-1.59, 2.26, 10.34], [-3.18, 3.38, 10.31], [-0.0, 4.5, 11.91], [-1.59, 1.12, 11.91], [-1.59, 2.25, 13.5], [-3.18, 3.37, 13.5], [3.18, 4.5, 15.09], [1.59, 5.62, 15.09], [-1.59, 2.25, 16.68], [-0.0, 3.37, 16.68], [-0.0, 4.5, 18.27], [-1.59, 1.12, 18.27], [-1.59, 2.24, 19.86], [-3.18, 3.37, 19.85], [-0.01, 4.48, 21.43], [1.57, 5.6, 21.45], [-1.59, 2.17, 23.08], [-3.13, 3.34, 22.98], [-0.14, 4.49, 24.57], [1.59, 5.4, 24.57], [-0.6, 3.0, 37.67], [1.79, 3.0, 36.45], [0.99, 5.25, 34.95], [1.78, 3.0, 33.53], [-0.6, 3.0, 32.14], [1.81, 2.98, 30.71], [-0.6, 3.0, 29.36], [1.81, 3.02, 27.8], [-0.57, 3.09, 26.57], [-3.78, 5.24, 37.67], [-1.39, 5.24, 36.45], [-2.19, 7.49, 34.95], [-1.4, 5.25, 33.53], [-3.78, 5.25, 32.14], [-1.41, 5.26, 30.72], [-3.8, 5.24, 29.24], [-1.39, 5.23, 27.89], [-3.97, 5.26, 26.54], [0.99, 5.24, 37.67], [0.2, 0.75, 36.45], [-0.6, 3.0, 34.95], [0.19, 0.75, 33.53], [0.99, 5.25, 32.14], [0.2, 0.73, 30.72], [1.0, 5.25, 29.28], [0.19, 0.73, 27.9], [1.08, 5.39, 26.62], [-2.19, 7.49, 37.67], [-2.98, 3.0, 36.45], [-3.78, 5.25, 34.95], [-2.99, 3.0, 33.53], [-2.19, 7.49, 32.14], [-3.01, 3.0, 30.71], [-2.19, 7.47, 29.22], [-3.02, 3.05, 27.82], [-2.12, 7.19, 26.18]], "relaxed_positions_A": [[-1.59, 6.96, 7.36], [-3.18, 3.36, 7.13], [-3.18, 4.51, 8.69], [-1.59, 5.61, 8.73], [-1.59, 6.75, 10.34], [-3.18, 7.88, 10.31], [-3.18, 4.5, 11.91], [-1.59, 5.62, 11.91], [-1.59, 6.74, 13.5], [-3.18, 7.87, 13.5], [0.0, 4.5, 15.09], [-1.59, 5.62, 15.09], [-1.59, 6.74, 16.68], [-3.18, 3.37, 16.68], [-3.18, 4.5, 18.27], [-1.59, 5.62, 18.27], [-1.59, 6.75, 19.84], [-3.18, 7.87, 19.85], [-3.17, 4.51, 21.41], [-1.58, 5.62, 21.42], [-1.59, 6.81, 22.96], [-3.18, 7.87, 22.98], [-3.1, 4.57, 24.42], [-1.61, 5.77, 24.55], [1.59, 2.47, 7.36], [-3.18, 7.86, 7.13], [0.0, 0.02, 8.69], [-4.77, 5.61, 8.73], [1.59, 2.26, 10.34], [0.0, 3.38, 10.31], [0.0, 0.0, 11.91], [-4.77, 5.62, 11.91], [1.59, 2.25, 13.5], [0.0, 3.37, 13.5], [-3.18, 4.5, 15.09], [-4.77, 5.62, 15.09], [1.59, 2.25, 16.68], [-3.18, 7.87, 16.68], [0.0, 0.0, 18.27], [-4.77, 5.62, 18.27], [-4.76, 6.74, 19.86], [-0.0, 3.36, 19.85], [-0.0, 0.02, 21.43], [-4.76, 5.63, 21.47], [1.59, 2.29, 23.08], [-0.05, 3.33, 23.02], [-3.1, 8.9, 24.65], [-4.75, 5.56, 24.57], [-1.59, 2.47, 7.36], [0.0, 3.36, 7.13], [0.0, 4.51, 8.69], [1.59, 5.61, 8.73], [-1.59, 2.26, 10.34], [-3.18, 3.38, 10.31], [0.0, 4.5, 11.91], [-1.59, 1.12, 11.91], [-1.59, 2.25, 13.5], [-3.18, 3.37, 13.5], [3.18, 4.5, 15.09], [1.59, 5.62, 15.09], [-1.59, 2.25, 16.68], [0.0, 3.37, 16.68], [0.0, 4.5, 18.27], [-1.59, 1.12, 18.27], [-1.59, 2.24, 19.86], [-3.18, 3.37, 19.85], [-0.01, 4.48, 21.44], [1.58, 5.6, 21.45], [-1.58, 2.16, 23.09], [-3.12, 3.34, 22.99], [-0.14, 4.48, 24.58], [1.59, 5.38, 24.57], [-0.62, 2.99, 37.65], [1.76, 2.99, 36.43], [0.97, 5.24, 34.93], [1.76, 2.99, 33.52], [-0.62, 2.99, 32.12], [1.79, 2.99, 30.71], [-0.59, 2.98, 29.37], [1.79, 3.04, 27.82], [-0.56, 3.12, 26.61], [-3.8, 5.24, 37.65], [-1.41, 5.24, 36.43], [-2.21, 7.49, 34.93], [-1.42, 5.24, 33.52], [-3.8, 5.24, 32.12], [-1.43, 5.25, 30.72], [-3.82, 5.27, 29.28], [-1.39, 5.24, 27.94], [-3.94, 5.28, 26.57], [0.97, 5.24, 37.65], [0.18, 0.74, 36.43], [-0.62, 2.99, 34.93], [0.17, 0.75, 33.52], [0.97, 5.24, 32.12], [0.18, 0.72, 30.72], [0.98, 5.25, 29.28], [0.2, 0.71, 27.87], [1.08, 5.44, 26.61], [-2.21, 7.49, 37.65], [-3.0, 2.99, 36.43], [-3.8, 5.24, 34.93], [-3.01, 2.99, 33.52], [-2.21, 7.49, 32.12], [-3.02, 3.0, 30.71], [-2.2, 7.48, 29.22], [-3.02, 3.06, 27.87], [-2.1, 7.17, 26.18]], "largest_force_eV_per_A": 0.035}, "run_times": ["structure search with the learned potential PET-MAD and D3 (108 atoms): 177 s on 16 vCPUs (Intel Xeon).", "r²SCAN+rVV10 potentials and edges of a bulk crystal in our DFT code (2 atoms): 6 s on 16 vCPUs (AMD EPYC).", "HSE06 band edges of a bulk crystal in our DFT code (2 atoms): 4 s on 16 vCPUs (AMD EPYC).", "r²SCAN+rVV10 relaxation of a slab in our DFT code, 3 runs (36 to 108 atoms): 62 to 297 s each on 16 vCPUs (AMD EPYC).", "r²SCAN+rVV10 single point of a slab in our DFT code, 3 runs (36 to 108 atoms): 38 to 474 s each on 16 vCPUs (AMD EPYC, Intel Xeon)."]}